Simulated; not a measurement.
{"property": "how strain changes a point defect's energies", "host": "zinc-blende InP", "formula": "InP", "defect": "O on a site of P paired with a vacancy of In", "symbol": "O_P–v_In", "method": "Plane-wave PAW DFT, in a supercell of 256 sites with one k-point away from Γ, Gaussian smearing of 0.01 eV and no symmetry, at 0 K and without vibrations, dispersion or spin–orbit coupling. Each charge starts from its own lowest site, structure and spin, which a search of many sites, rebonded shapes and random moves had found in r²SCAN and HSE06, without strain and with an older build. HSE06 relaxed the atoms to 0.005 eV/Å without strain, and to 0.01 at each strain of the series. DD-r²SCAN and r²SCAN each moved the atoms again, without strain. Each method has its own lattice and elastic constants, and its cutoff's middle is 510 eV in HSE06, 570 eV in DD-r²SCAN and 570 eV in r²SCAN. DD-r²SCAN is a dielectric-dependent global hybrid on r²SCAN, whose 10.3% of exact exchange is the inverse of r²SCAN's optical permittivity. Each relaxed cell was searched for lower electronic states, with an open shell's net spin held. A strained one starts from the unstrained structure and magnetic order, so another form may come lower under strain. Dipoles come from the stress less the perfect supercell's, averaged over the defect's own symmetry. Charged formation energies have Kumagai and Oba's correction, with r²SCAN's static permittivity and its slope in the strain. Their dipoles take the band edge's own slope, in place of the program's estimated offset.", "known_error": "Against measurements, and as a share of their mean size, HSE06 missed the volumes of 12 dopants in Si, Ge, GaAs and diamond by 20% on average, the pressure shifts of 16 levels in Si, Ge, GaAs and InP by 19%, and the traceless dipoles of 6 defects in Si and diamond by 26%, with every clear sign right. Most of those levels' shifts are largely the band's own. No other host was checked, and so no oxide or nitride.", "definitions": "Strain and stress are positive in tension. The conventional cell's a lies along x and its b in the plane of x and y, and tensors are listed as xx, yy, zz, yz, xz and xy. The elastic dipole is minus the formation energy's slope in the strain, with the atoms' chemical potentials fixed. The relaxation volume is that energy's slope in the pressure, where 1 Å³ is 6.24 meV/GPa. It's the crystal's change of volume at a fixed number of sites. An atom's listed neighbours are only its nearest, and may leave out bonds that are over about a tenth longer. So these volumes and the series leave out the new site that a vacancy's atom may take elsewhere, which its formation volume and enthalpy would include. A charged defect's values depend on where its electrons go, and have the Fermi level tied to the valence band's top unless they name the conduction band. Where a strain splits either edge, dipoles and slopes take its mean, while the series takes the highest valence state and the lowest conduction one. Under biaxial strain the crystal is a film on the named plane with a free face, and under uniaxial stress a bar along the named direction with free sides, both by linear elasticity. Slopes are for the printed orientation under each equivalent plane or direction. The series takes at each sign the one that lowers the energy most, as if the defect could turn. Each charge is oriented and turned by itself, so the difference of two charges' printed slopes needn't be a level's.", "notes": ["By the search it can also take the charge 0 and +2, at which it wasn't strained."], "host_crystal": {"space_group": "F-43m", "a_b_c_Å": {"HSE06": [5.902, 5.902, 5.902], "DD-r²SCAN": [5.892, 5.892, 5.892], "r²SCAN": [5.907, 5.907, 5.907]}, "volume_per_atom_Å3": {"HSE06": 25.7, "DD-r²SCAN": 25.57, "r²SCAN": 25.76}, "bulk_modulus_GPa": {"HSE06": 69, "DD-r²SCAN": 71, "r²SCAN": 68}, "elastic_constants_in_HSE06_GPa": {"C11": 100, "C12": 54, "C44": 47}, "band_gap_eV": {"HSE06": 1.36, "DD-r²SCAN": 1.53, "r²SCAN": 1.03}, "gap_under_pressure_meV_per_GPa": {"HSE06": 88.6, "DD-r²SCAN": 87.6, "r²SCAN": 85.4}, "dipole_to_add_per_unit_charge_for_the_conduction_band_in_HSE06_eV": [6.1, 6.1, 6.1, 0.0, 0.0, 0.0]}, "states": [{"charge": -1, "net_spin_μB": 1, "structure_in_HSE06": {"point_group_within_0.04_Å": "m", "in_words": "One O has 3 In at 2.16 to 2.17 Å, and lies 0.62 Å from a site of P, which in the perfect crystal has 4 neighbours at a mean 2.56 Å. A site of In, which in the perfect crystal has 4 neighbours at a mean 2.56 Å, is empty, with 2 P at 2.23 Å, 1 P at 2.69 Å and 1 O at 3.17 Å from its middle. The host's other largest moves are P by 0.32 Å and P by 0.32 Å. The largest moments, in μB, are 0.67 on P.", "nearest_atoms_Å": ["O 0.92 0.91 -0.92", "In 1.94 -0.71 -1.94", "In -0.69 1.92 -1.96", "In 1.96 1.92 0.69", "P 0.35 -2.19 2.24", "P -2.24 -2.19 -0.35", "P -2.49 0.60 2.49"]}, "Bader_charges_and_volumes_in_HSE06": "O -1.27 e and 19.5 Å³; the perfect host's In +0.99 e and 21.4 Å³; the perfect host's P -0.99 e and 30.0 Å³", "elastic_dipole_eV": {"HSE06": [-11.4, -12.7, -11.4, -3.7, -2.0, 3.7], "DD-r²SCAN": [-12.0, -13.5, -12.0, -3.7, -1.8, 3.7], "r²SCAN": [-12.2, -13.8, -12.2, -3.8, -1.7, 3.8]}, "relaxation_volume_Å3": {"HSE06": -27.3, "DD-r²SCAN": -28.1, "r²SCAN": -29.8}, "relaxation_volume_with_the_Fermi_level_at_the_conduction_band_Å3": {"HSE06": -41.5, "DD-r²SCAN": -42.2, "r²SCAN": -43.5}, "slopes_of_the_formation_energy": {"meV_per_%_of_biaxial_strain": {"(0 0 1), (1 0 0)": {"HSE06": 119, "DD-r²SCAN": 125, "r²SCAN": 127}, "(0 1 0)": {"HSE06": 91, "DD-r²SCAN": 92, "r²SCAN": 92}}, "meV_per_%_of_strain_under_uniaxial_stress": {"[1 1 0], [0 1 -1]": {"HSE06": 22, "DD-r²SCAN": 24, "r²SCAN": 25}, "[1 -1 0], [0 1 1]": {"HSE06": 96, "DD-r²SCAN": 99, "r²SCAN": 102}, "[1 0 -1]": {"HSE06": 25, "DD-r²SCAN": 27, "r²SCAN": 29}, "[1 0 1]": {"HSE06": 65, "DD-r²SCAN": 64, "r²SCAN": 63}}}}, {"charge": -2, "net_spin_μB": 0, "structure_in_HSE06": {"point_group_within_0.04_Å": "3m", "in_words": "One O has 3 In at 2.17 Å, and lies 0.62 Å from a site of P, which in the perfect crystal has 4 neighbours at a mean 2.56 Å. A site of In, which in the perfect crystal has 4 neighbours at a mean 2.56 Å, is empty, with 3 P at 2.25 Å and 1 O at 3.17 Å from its middle. The host's other largest moves are P by 0.31 Å, P by 0.31 Å and P by 0.31 Å.", "nearest_atoms_Å": ["O -0.92 0.92 0.92", "In -1.93 1.93 -0.71", "In -1.93 -0.71 1.93", "In 0.71 1.93 1.93", "P -0.37 -2.22 -2.22", "P 2.22 0.37 -2.22", "P 2.22 -2.22 0.37"]}, "Bader_charges_and_volumes_in_HSE06": "O -1.27 e and 19.5 Å³", "elastic_dipole_eV": {"HSE06": [-14.0, -14.0, -14.0, 2.4, -2.4, -2.4], "DD-r²SCAN": [-14.6, -14.6, -14.6, 2.2, -2.2, -2.2], "r²SCAN": [-14.3, -14.3, -14.3, 2.2, -2.2, -2.2]}, "relaxation_volume_Å3": {"HSE06": -32.4, "DD-r²SCAN": -32.8, "r²SCAN": -33.5}, "relaxation_volume_with_the_Fermi_level_at_the_conduction_band_Å3": {"HSE06": -60.8, "DD-r²SCAN": -60.8, "r²SCAN": -60.9}, "slopes_of_the_formation_energy": {"meV_per_%_of_biaxial_strain": {"(0 0 1), (0 1 0), (1 0 0)": {"HSE06": 130, "DD-r²SCAN": 132, "r²SCAN": 130}}, "meV_per_%_of_strain_under_uniaxial_stress": {"[1 1 0], [0 1 -1], [1 0 1]": {"HSE06": 89, "DD-r²SCAN": 88, "r²SCAN": 86}, "[1 -1 0], [1 0 -1], [0 1 1]": {"HSE06": 40, "DD-r²SCAN": 43, "r²SCAN": 43}}}}], "levels": [{"transition": "(-1/-2)", "above_the_valence_band_eV": {"HSE06": 0.68, "DD-r²SCAN": 0.71, "r²SCAN": 0.46}, "growth_of_its_distance_from_the_valence_band_meV_per_GPa": {"HSE06": -32, "DD-r²SCAN": -29, "r²SCAN": -23}, "growth_of_its_distance_from_the_conduction_band_meV_per_GPa": {"HSE06": 120, "DD-r²SCAN": 116, "r²SCAN": 109}}], "agreement_of_the_methods": "Each of the defect's volumes and slopes has 3 methods. Of the 15 that aren't close to zero, they agree on every sign, and their range is a median 5% of the largest size. They agree on the order of the charges' volumes.", "series_in_HSE06": {"hydrostatic_pressure": {"volume_change_%": [-1.5, 0.0, 1.5], "pressure_GPa": [1.08, 0.0, -1.0], "band_gap_eV": [1.456, 1.364, 1.272], "charge_-1": {"change_in_formation_energy_meV": [-192, 0, 164], "mean_distance_from_O_to_its_3_nearest_In_Å": [2.157, 2.167, 2.176], "mean_distance_from_an_empty_site_of_In_to_its_neighbours_Å": [2.526, 2.582, 2.635]}, "charge_-2": {"change_in_formation_energy_meV": [-227, 0, 198], "mean_distance_from_O_to_its_3_nearest_In_Å": [2.157, 2.166, 2.176], "mean_distance_from_an_empty_site_of_In_to_its_neighbours_Å": [2.437, 2.481, 2.524]}, "(-1/-2)_above_the_valence_band_eV": [0.644, 0.678, 0.713]}, "biaxial_strain_on_(0 0 1)_unless_another_is_named": {"strain_%": [-2.0, -1.0, 0.0, 1.0, 2.0], "stress_GPa": [-2.05, -0.99, 0.0, 0.94, 1.82], "volume_change_per_unit_strain": 0.93, "band_gap_eV": [1.398, 1.384, 1.364, 1.24, 1.119], "rise_of_the_valence_top_beyond_its_mean_slope_meV": [75, 36, 0, 66, 127], "what_spin–orbit_coupling_would_add_to_that_rise_meV": [-3, -2, 0, -21, -28], "charge_-1": {"plane": ["(0 0 1)", "(0 0 1)", null, "(0 1 0)", "(0 1 0)"], "change_in_formation_energy_meV": [-386, -171, 0, 16, 17], "mean_distance_from_O_to_its_3_nearest_In_Å": [2.154, 2.16, 2.167, 2.172, 2.179], "mean_distance_from_an_empty_site_of_In_to_its_neighbours_Å": [2.49, 2.544, 2.582, 2.611, 2.641]}, "charge_-2": {"change_in_formation_energy_meV": [-464, -216, 0, -12, -38], "mean_distance_from_O_to_its_3_nearest_In_Å": [2.154, 2.16, 2.166, 2.172, 2.178], "mean_distance_from_an_empty_site_of_In_to_its_neighbours_Å": [2.426, 2.453, 2.481, 2.508, 2.537]}, "(-1/-2)_above_the_valence_band_eV": [0.6, 0.634, 0.678, 0.65, 0.623]}, "uniaxial_stress_along_[1 1 0]_unless_another_is_named": {"strain_%": [-1.0, 0.0, 1.0], "stress_GPa": [-0.97, 0.0, 0.94], "volume_change_per_unit_strain": 0.46, "band_gap_eV": [1.339, 1.364, 1.302], "rise_of_the_valence_top_beyond_its_mean_slope_meV": [51, 0, 32], "what_spin–orbit_coupling_would_add_to_that_rise_meV": [-18, 0, -8], "charge_-1": {"direction": ["[1 -1 0]", null, "[1 1 0]"], "change_in_formation_energy_meV": [-157, 0, -16], "mean_distance_from_O_to_its_3_nearest_In_Å": [2.162, 2.167, 2.168], "mean_distance_from_an_empty_site_of_In_to_its_neighbours_Å": [2.56, 2.582, 2.597]}, "charge_-2": {"direction": ["[1 1 0]", null, "[1 -1 0]"], "change_in_formation_energy_meV": [-197, 0, -29], "mean_distance_from_O_to_its_3_nearest_In_Å": [2.162, 2.166, 2.167], "mean_distance_from_an_empty_site_of_In_to_its_neighbours_Å": [2.468, 2.481, 2.495]}, "(-1/-2)_above_the_valence_band_eV": [0.637, 0.678, 0.664]}}, "run_times": ["HSE06 relaxation and search for lower states of the perfect supercell, in the DFT code (256 atoms): 87 s on one H200.", "HSE06 relaxation and search for lower states, in the DFT code, 2 runs (255 atoms): 101 to 104 s each on one H200.", "HSE06 relaxations and searches for lower states under strain of the perfect supercell, in the DFT code, 4 runs (256 atoms): 165 to 314 s each on one H200.", "HSE06 relaxations and searches for lower states under strain of the perfect supercell, in the DFT code (256 atoms): 186 s on one H100.", "HSE06 relaxations and searches for lower states under strain, in the DFT code, 2 runs (255 atoms): 726 to 774 s each on one H200.", "DD-r²SCAN relaxation and search for lower states of the perfect supercell, in the DFT code (256 atoms): 119 s on one H200.", "DD-r²SCAN relaxation and search for lower states, in the DFT code, 2 runs (255 atoms): 143 to 146 s each on one H200.", "r²SCAN relaxation and search for lower states of the perfect supercell, in the DFT code (256 atoms): 238 s on 32 vCPUs (AMD EPYC).", "r²SCAN relaxation and search for lower states, in the DFT code, 2 runs (255 atoms): 359 to 581 s each on 32 vCPUs (AMD EPYC)."]}